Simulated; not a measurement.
{"series": "added HF, on hydroxylated wurtzite ZnO(0001), with 5.6 bridging OH per nm²", "what_changes": "the coverage", "about": "These values are gathered from the members' own records, and the series may have further members that aren't given here. A pair of members is compared in the methods that have both. The methods disagree on it if two put it in opposite orders, each by more than any stated margin, and it's otherwise too close to tell if one is within that margin. Signs are counted likewise. A percentage is null where the mean size is within the margin. Agreement between methods doesn't show that they're right.", "quantities": [{"quantity": "the mean energy of HF(g) → HF(surface, split or whole), in eV", "methods_and_checks": ["r²SCAN+rVV10, on the lowest structures that a search on learned potentials and DFT's relaxations found. A mean or a change counts from the starting surface. RPBE, rev-vdW-DF2 and HSE06 are single points on the r²SCAN+rVV10 structures and lattice, and of those only rev-vdW-DF2 has dispersion. The cell keeps the untreated lattice, so a modified layer can be strained. Energies have no zero-point, thermal or spin–orbit terms, and none is a barrier. These values haven't been checked against measurements."], "members": [{"member": "0.9 per nm², or 1/12 for each (1×1) cell of the unreconstructed face", "note": "Back bonds broken in the cell: 7 (7 of them to the starting surface's bridging OH, NHₓ or F). Added atoms that lie beneath a neighbour, other than H on N, O or a halogen: 0. Still whole: 0 of the 1 HF. New bonds among the surface's own atoms: 2 Zn–O. Formed, and still on the surface: 1 H₂O (1 bonded to an atom of the surface).", "r²SCAN+rVV10": -1.78, "RPBE": -1.38, "rev-vdW-DF2": -1.63, "HSE06": -1.66}, {"member": "1.8 per nm², or 1/6 for each (1×1) cell of the unreconstructed face", "note": "Back bonds broken in the cell: 6 (6 of them to the starting surface's bridging OH, NHₓ or F). Added atoms that lie beneath a neighbour, other than H on N, O or a halogen: 0. Still whole: 0 of the 2 HF. New bonds among the surface's own atoms: 2 Zn–O. Formed, and still on the surface: 2 H₂O (2 bonded to an atom of the surface).", "r²SCAN+rVV10": -1.81, "RPBE": -1.33, "rev-vdW-DF2": -1.64, "HSE06": -1.64}, {"member": "3.7 per nm², or 1/3 for each (1×1) cell of the unreconstructed face", "note": "Back bonds broken in the cell: 10 (10 of them to the starting surface's bridging OH, NHₓ or F). Added atoms that lie beneath a neighbour, other than H on N, O or a halogen: 0. Still whole: 0 of the 4 HF. Formed, and still on the surface: 4 H₂O (4 bonded to an atom of the surface).", "r²SCAN+rVV10": -1.71, "RPBE": -1.21, "rev-vdW-DF2": -1.55, "HSE06": -1.52}, {"member": "5.5 per nm², or 1/2 for each (1×1) cell of the unreconstructed face", "note": "Back bonds broken in the cell: 12 (12 of them to the starting surface's bridging OH, NHₓ or F). Added atoms that lie beneath a neighbour, other than H on N, O or a halogen: 0. Still whole: 0 of the 6 HF. Formed, and still on the surface: 6 H₂O (6 bonded to an atom of the surface).", "r²SCAN+rVV10": -1.65, "RPBE": -1.15, "rev-vdW-DF2": -1.49, "HSE06": -1.45}, {"member": "7.4 per nm², or 2/3 for each (1×1) cell of the unreconstructed face", "note": "Back bonds broken in the cell: 15 (8 of them to the starting surface's bridging OH, NHₓ or F). Added atoms that lie beneath a neighbour, other than H on N, O or a halogen: 2. Still whole: 0 of the 8 HF. New bonds among the surface's own atoms: 1 Zn–O. Formed, and still on the surface: 6 H₂O (6 bonded to an atom of the surface).", "r²SCAN+rVV10": -1.48, "RPBE": -0.88, "rev-vdW-DF2": -1.27, "HSE06": -1.22}], "agreement": {"margin": 0.03, "all methods": {"on_each_member's_sign": {"agree": 5, "disagree": 0}, "on_each_pair's_order": {"agree": 9, "disagree": 0, "too_close_to_tell": 1}}, "RPBE against r²SCAN+rVV10": {"on_each_member's_sign": {"agree": 5, "disagree": 0}, "on_each_pair's_order": {"agree": 9, "disagree": 0, "too_close_to_tell": 1}, "mean_difference": 0.496, "mean_absolute_difference_as_percent_of_the_mean_size": 29.4, "mean_absolute_difference_in_changes_between_members_as_percent_of_their_mean_size": 53.2}, "rev-vdW-DF2 against r²SCAN+rVV10": {"on_each_member's_sign": {"agree": 5, "disagree": 0}, "on_each_pair's_order": {"agree": 9, "disagree": 0, "too_close_to_tell": 1}, "mean_difference": 0.17, "mean_absolute_difference_as_percent_of_the_mean_size": 10.1, "mean_absolute_difference_in_changes_between_members_as_percent_of_their_mean_size": 16.5}, "HSE06 against r²SCAN+rVV10": {"on_each_member's_sign": {"agree": 5, "disagree": 0}, "on_each_pair's_order": {"agree": 9, "disagree": 0, "too_close_to_tell": 1}, "mean_difference": 0.188, "mean_absolute_difference_as_percent_of_the_mean_size": 11.2, "mean_absolute_difference_in_changes_between_members_as_percent_of_their_mean_size": 39.2}}}, {"quantity": "the rise of the vacuum level over the slab's inside, in eV", "methods_and_checks": ["r²SCAN+rVV10, on the lowest structures that a search on learned potentials and DFT's relaxations found. A mean or a change counts from the starting surface. RPBE, rev-vdW-DF2 and HSE06 are single points on the r²SCAN+rVV10 structures and lattice, and of those only rev-vdW-DF2 has dispersion. The cell keeps the untreated lattice, so a modified layer can be strained. Energies have no zero-point, thermal or spin–orbit terms, and none is a barrier. These values haven't been checked against measurements. A rebuilt layer's shift of levels depends on the structure that its search ended in, which all the methods share. In 76 such layers a second search moved it by a mean 22% (0.24 eV) in r²SCAN+rVV10, and by up to 2 eV, with a change of sign. It moved 78 plain overlayers' shifts by a mean 4%, and seven of those by 0.05 to 0.5 eV."], "members": [{"member": "0.9 per nm², or 1/12 for each (1×1) cell of the unreconstructed face", "r²SCAN+rVV10": 0.98, "RPBE": 0.94, "rev-vdW-DF2": 0.93, "HSE06": 1.05}, {"member": "1.8 per nm², or 1/6 for each (1×1) cell of the unreconstructed face", "r²SCAN+rVV10": 1.19, "RPBE": 1.14, "rev-vdW-DF2": 1.13, "HSE06": 1.27}, {"member": "3.7 per nm², or 1/3 for each (1×1) cell of the unreconstructed face", "r²SCAN+rVV10": 2.36, "RPBE": 2.25, "rev-vdW-DF2": 2.24, "HSE06": 2.52}, {"member": "5.5 per nm², or 1/2 for each (1×1) cell of the unreconstructed face", "r²SCAN+rVV10": 3.13, "RPBE": 2.98, "rev-vdW-DF2": 2.96, "HSE06": 3.35}, {"member": "7.4 per nm², or 2/3 for each (1×1) cell of the unreconstructed face", "r²SCAN+rVV10": 1.84, "RPBE": 1.73, "rev-vdW-DF2": 1.73, "HSE06": 2.03}], "agreement": {"margin": 0.03, "all methods": {"on_each_member's_sign": {"agree": 5, "disagree": 0}, "on_each_pair's_order": {"agree": 10, "disagree": 0}}, "RPBE against r²SCAN+rVV10": {"on_each_member's_sign": {"agree": 5, "disagree": 0}, "on_each_pair's_order": {"agree": 10, "disagree": 0}, "mean_difference": -0.092, "mean_absolute_difference_as_percent_of_the_mean_size": 4.8, "mean_absolute_difference_in_changes_between_members_as_percent_of_their_mean_size": 5.1}, "rev-vdW-DF2 against r²SCAN+rVV10": {"on_each_member's_sign": {"agree": 5, "disagree": 0}, "on_each_pair's_order": {"agree": 10, "disagree": 0}, "mean_difference": -0.102, "mean_absolute_difference_as_percent_of_the_mean_size": 5.4, "mean_absolute_difference_in_changes_between_members_as_percent_of_their_mean_size": 5.5}, "HSE06 against r²SCAN+rVV10": {"on_each_member's_sign": {"agree": 5, "disagree": 0}, "on_each_pair's_order": {"agree": 10, "disagree": 0}, "mean_difference": 0.144, "mean_absolute_difference_as_percent_of_the_mean_size": 7.6, "mean_absolute_difference_in_changes_between_members_as_percent_of_their_mean_size": 7.5}}}, {"quantity": "the energy to take off H₂O(g), in eV", "methods_and_checks": ["r²SCAN+rVV10. Each value is one local removal from the lowest structure that a search found, with ligands from within 5 Å. What stays behind was only relaxed, so a value is an upper bound, and can jump by several eV between members with the atom that was within reach and how well its hole heals. All the methods share those structures, so their agreement doesn't make such a jump a trend in etching. None has been checked against a measurement. RPBE, rev-vdW-DF2 and HSE06 are single points on the r²SCAN+rVV10 structures and lattice, and of those only rev-vdW-DF2 has dispersion. The cell keeps the untreated lattice, so a modified layer can be strained. Energies have no zero-point, thermal or spin–orbit terms, and none is a barrier."], "members": [{"member": "0.9 per nm², or 1/12 for each (1×1) cell of the unreconstructed face", "note": "Bonds cut: 1 Zn–O. It had 2 of its 2 ligands already.", "r²SCAN+rVV10": 1.34, "RPBE": 0.88, "rev-vdW-DF2": 1.25, "HSE06": 1.18}, {"member": "1.8 per nm², or 1/6 for each (1×1) cell of the unreconstructed face", "note": "Bonds cut: 1 Zn–O. It had 2 of its 2 ligands already.", "r²SCAN+rVV10": 1.4, "RPBE": 0.68, "rev-vdW-DF2": 1.2, "HSE06": 1.07}, {"member": "3.7 per nm², or 1/3 for each (1×1) cell of the unreconstructed face", "note": "Bonds cut: 1 Zn–O. It had 2 of its 2 ligands already.", "r²SCAN+rVV10": 1.46, "RPBE": 0.77, "rev-vdW-DF2": 1.29, "HSE06": 1.16}, {"member": "5.5 per nm², or 1/2 for each (1×1) cell of the unreconstructed face", "note": "Bonds cut: 1 Zn–O. It had 2 of its 2 ligands already.", "r²SCAN+rVV10": 1.35, "RPBE": 0.9, "rev-vdW-DF2": 1.34, "HSE06": 1.18}, {"member": "7.4 per nm², or 2/3 for each (1×1) cell of the unreconstructed face", "note": "Bonds cut: 1 Zn–O. It had 2 of its 2 ligands already.", "r²SCAN+rVV10": 0.89, "RPBE": 0.15, "rev-vdW-DF2": 0.74, "HSE06": 0.55}], "agreement": {"margin": 0.03, "all methods": {"on_each_member's_sign": {"agree": 5, "disagree": 0}, "on_each_pair's_order": {"agree": 5, "disagree": 4, "too_close_to_tell": 1}}, "RPBE against r²SCAN+rVV10": {"on_each_member's_sign": {"agree": 5, "disagree": 0}, "on_each_pair's_order": {"agree": 5, "disagree": 4, "too_close_to_tell": 1}, "mean_difference": -0.612, "mean_absolute_difference_as_percent_of_the_mean_size": 47.5, "mean_absolute_difference_in_changes_between_members_as_percent_of_their_mean_size": 70.0}, "rev-vdW-DF2 against r²SCAN+rVV10": {"on_each_member's_sign": {"agree": 5, "disagree": 0}, "on_each_pair's_order": {"agree": 6, "disagree": 3, "too_close_to_tell": 1}, "mean_difference": -0.124, "mean_absolute_difference_as_percent_of_the_mean_size": 9.6, "mean_absolute_difference_in_changes_between_members_as_percent_of_their_mean_size": 38.3}, "HSE06 against r²SCAN+rVV10": {"on_each_member's_sign": {"agree": 5, "disagree": 0}, "on_each_pair's_order": {"agree": 5, "disagree": 2, "too_close_to_tell": 3}, "mean_difference": -0.26, "mean_absolute_difference_as_percent_of_the_mean_size": 20.2, "mean_absolute_difference_in_changes_between_members_as_percent_of_their_mean_size": 43.3}}}, {"quantity": "the energy to take off ZnF₂(g), in eV", "methods_and_checks": ["r²SCAN+rVV10. Each value is one local removal from the lowest structure that a search found, with ligands from within 5 Å. What stays behind was only relaxed, so a value is an upper bound, and can jump by several eV between members with the atom that was within reach and how well its hole heals. All the methods share those structures, so their agreement doesn't make such a jump a trend in etching. None has been checked against a measurement. RPBE, rev-vdW-DF2 and HSE06 are single points on the r²SCAN+rVV10 structures and lattice, and of those only rev-vdW-DF2 has dispersion. The cell keeps the untreated lattice, so a modified layer can be strained. Energies have no zero-point, thermal or spin–orbit terms, and none is a barrier."], "members": [{"member": "1.8 per nm², or 1/6 for each (1×1) cell of the unreconstructed face", "note": "Bonds cut: 4 Zn–O and 2 Zn–F. It had none of its 2 ligands, and took 2 from other atoms.", "r²SCAN+rVV10": 5.02, "RPBE": 3.08, "rev-vdW-DF2": 4.24, "HSE06": 4.21}, {"member": "3.7 per nm², or 1/3 for each (1×1) cell of the unreconstructed face", "note": "Bonds cut: 4 Zn–O and 3 Zn–F. It had 1 of its 2 ligands, and took 1 from other atoms.", "r²SCAN+rVV10": 4.67, "RPBE": 2.89, "rev-vdW-DF2": 3.98, "HSE06": 3.88}, {"member": "5.5 per nm², or 1/2 for each (1×1) cell of the unreconstructed face", "note": "Bonds cut: 3 Zn–O and 1 Zn–F. It had 1 of its 2 ligands, and took 1 from other atoms.", "r²SCAN+rVV10": 4.4, "RPBE": 2.73, "rev-vdW-DF2": 3.82, "HSE06": 3.68}, {"member": "7.4 per nm², or 2/3 for each (1×1) cell of the unreconstructed face", "note": "Bonds cut: 3 Zn–O and 4 Zn–F. It had 2 of its 2 ligands already.", "r²SCAN+rVV10": 4.22, "RPBE": 1.83, "rev-vdW-DF2": 3.3, "HSE06": 3.22}], "agreement": {"margin": 0.03, "all methods": {"on_each_member's_sign": {"agree": 4, "disagree": 0}, "on_each_pair's_order": {"agree": 6, "disagree": 0}}, "RPBE against r²SCAN+rVV10": {"on_each_member's_sign": {"agree": 4, "disagree": 0}, "on_each_pair's_order": {"agree": 6, "disagree": 0}, "mean_difference": -1.94, "mean_absolute_difference_as_percent_of_the_mean_size": 42.5, "mean_absolute_difference_in_changes_between_members_as_percent_of_their_mean_size": 86.9}, "rev-vdW-DF2 against r²SCAN+rVV10": {"on_each_member's_sign": {"agree": 4, "disagree": 0}, "on_each_pair's_order": {"agree": 6, "disagree": 0}, "mean_difference": -0.742, "mean_absolute_difference_as_percent_of_the_mean_size": 16.2, "mean_absolute_difference_in_changes_between_members_as_percent_of_their_mean_size": 41.6}, "HSE06 against r²SCAN+rVV10": {"on_each_member's_sign": {"agree": 4, "disagree": 0}, "on_each_pair's_order": {"agree": 6, "disagree": 0}, "mean_difference": -0.83, "mean_absolute_difference_as_percent_of_the_mean_size": 18.1, "mean_absolute_difference_in_changes_between_members_as_percent_of_their_mean_size": 32.2}}}]}